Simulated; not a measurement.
{"material": "F-43m InSb(110) on P2₁/c Ca₃WO₆(010)", "family": "junctions of semiconductors and insulators", "design": {"substrate": "Ca3WO6", "film": "InSb", "fit": 1}, "method": "One abrupt interface between two stoichiometric slabs in vacuum, at 0 K, with the film strained to the substrate. Indices are on the axes of each space group's standard setting. Each crystal was relaxed beforehand in r²SCAN+rVV10 in VASP. The learned potential PET-MAD ranked its faces and endings, and with D3 chose the arrangement, and but for magnetic metals and some other magnets set the film's thinning and inner displacements and each slab's far face, which DFT holds as they are. r²SCAN+rVV10 in our DFT code (PAW, 480 eV, dipole correction) relaxed up to 6 Å on each side of the interface, and the same atoms of each slab alone, for up to three pairs of endings. The values are those of the pair with the highest work of separation less the cost of its two cuts, which is the potential's less what the bare slabs gain in DFT. Band edges are those of the unstrained bulk crystals in HSE06, plus any spin–orbit shift from r²SCAN in VASP, lined up by the atoms' potentials in each slab's middle, and followed to the interface along any field there.", "check_against_measurements": {"summary": "The valence offsets were compared with published measurements on 103 pairs, whatever face was measured, and the conduction offsets on 40, many of them derived from measured gaps. They were 0.91 and 0.93 eV off (root mean square). Half of the valence offsets were within 0.38 eV, but 19 missed by over 1 eV, and the worst by 3.9 eV. Sorted afterwards, those with a face that is said to be made neutral by a partly filled plane, or with a warning of a field, did no better than predicting no change, and those with a gap of over 6 eV were about 1.2 eV off. The work and the dipole are unchecked. About a fifth of the library was added after this comparison: most of its magnets, ordered alloys and semimetals, every crystal of over 24 atoms, and those with Pr, Nd or a noble gas.", "properties": {"valence offset": {"bar": "missed, with a mean error in a change of 0.92 eV, against a bar of 0.35 and 1.76 for predicting no change", "least_change_taken_as_resolved": "0.95 eV"}, "conduction offset": {"bar": "missed, with a mean error in a change of 0.70 eV, against a bar of 0.35 and 1.42 for predicting no change", "least_change_taken_as_resolved": "0.95 eV"}}}, "known_limit": "Our DFT code often warns that a k-mesh, which is shifted off Γ, lacks the crystal's symmetry. For 107 bulk crystals with that warning, the HSE06 gaps were within 0.1 eV of VASP's. Its effect on the slabs is untested.", "warnings": ["Nothing tests how far the two crystals would react in time, or whether this interface could be grown. Other faces, endings or oxygen contents can give very different values."], "caution": "Some of these results are doubtful; see the notes after them.", "substrate": {"formula": "Ca3WO6", "space_group": "P2_1/c", "lattice_lengths_A": [5.518, 5.811, 9.664], "face": "(010)", "cells_in_the_ending": 1, "outer_planes_before_relaxing": "O, O at 0.6 Å, CaO at 1.3 Å, CaW at 1.6 Å (the cut goes through a plane of O₂, and leaves it partly filled, with O)", "on_the_relaxed_bare_face": "each element's outermost atom lies at a depth of 0.0 Å for O, 1.3 Å for Ca and 1.3 Å for W", "hse06_gap_eV": 4.62, "r2scan_rvv10_gap_without_spin_orbit_coupling_eV": 3.63, "spin_orbit_coupling_included": true, "bare_ionisation_energy_eV": 7.42, "bare_electron_affinity_eV": 2.8}, "film": {"formula": "InSb", "space_group": "F-43m", "lattice_lengths_A": [6.528, 6.528, 6.528], "face": "(110)", "cells_in_the_ending": 1, "outer_planes_before_relaxing": "InSb, InSb at 2.3 Å", "on_the_relaxed_bare_face": "each element's outermost atom lies at a depth of 0.0 Å for Sb and 0.8 Å for In", "note": "The lattice lengths are the unstrained crystal's, and the bare levels the strained film's.", "hse06_gap_eV": 0.09, "r2scan_rvv10_gap_without_spin_orbit_coupling_eV": 0.09, "spin_orbit_coupling_included": true, "bare_ionisation_energy_eV": 4.54, "bare_electron_affinity_eV": 4.45}, "fit": "3 cells of InSb(110) on 2 of Ca₃WO₆(010), with [1-1-2] along [101], in 87.9 Å² and 200 atoms; the film is strained by −0.3% and −2.4% in the plane and +1.2% along its normal", "values": {"valence_offset_eV": 3.55, "conduction_offset_eV": -0.98, "work_of_separation_J_per_m2": 0.6, "shortest_distance_across_A": 2.04, "interface_dipole_eV": 0.67, "alignment": "straddling (type I), with the lower conduction edge in InSb and the higher valence edge in InSb"}, "standard_errors": {}, "definitions": {"valence_offset_eV": "The film's valence edge less the substrate's.", "conduction_offset_eV": "The film's conduction edge less the substrate's.", "work_of_separation_J_per_m2": "The energy to part the interface into two relaxed slabs, with the film still strained.", "shortest_distance_across_A": "The shortest distance between an atom of the substrate and one of the film.", "interface_dipole_eV": "How far joining raises the film's levels against the substrate's, from where a common vacuum level puts them."}, "search": ["the learned potential PET-MAD, with D3's dispersion, relaxed 32 placings of 2 pairs of endings, and has a work of separation of 0.67 J/m² for this one", "Ca₃WO₆ ends, before relaxing and in one cell of its face, in O, O at 0.6 Å, CaO at 1.3 Å, CaW at 1.6 Å (the cut goes through a plane of O₂, and leaves it partly filled, with O)", "InSb ends, before relaxing and in one cell of its face, in InSb, InSb at 2.3 Å"], "other_endings": ["in the same DFT with Ca₃WO₆ ending in O₂, CaO at 1.0 Å, CaW at 1.3 Å, CaO at 1.6 Å, which ranks 0.04 J/m² behind: valence offset +3.37 eV, conduction offset −1.16 eV, dipole +0.55 eV and work of separation 0.53 J/m², with a bare ionisation energy of 7.36 eV for Ca₃WO₆ and In–O nearest across (its joined cell's furthest atom, of O, moved 1.71 Å; less sure, for a rearranged joined cell)"], "bonding": "shortest distance across 2.04 Å (Sb–O, the film's atom first); contacts within 1.17 times their covalent radii and 0.7 Å of both atoms' shortest: Sb–O 1.1 per nm² at 2.04 Å, In–O 2.3 per nm² at 2.24–2.29 Å, In–Ca 1.1 per nm² at 2.96 Å, Sb–Ca 5.7 per nm² at 3.28–3.65 Å", "structure": {"cell_A": [[-0.049, 7.967, 0.0], [-11.036, 0.0, 0.0], [0.0, 0.0, 57.6]], "symbols": "O O Ca O Ca W O Ca O O O O Ca O Ca W O Ca O O O O Ca O Ca W O Ca O O O O Ca O Ca W O Ca O O O O Ca O Ca W O Ca O O O O Ca O Ca W O Ca O O O O Ca O Ca W O Ca O O O O Ca O Ca W O Ca O O O O Ca O Ca W O Ca O O O O Ca O Ca W O Ca O O O O Ca O Ca W O Ca O O O O Ca O Ca W O Ca O O O O Ca O Ca W O Ca O O O O Ca O Ca W O Ca O O In Sb In Sb In Sb In Sb In Sb In Sb In Sb In Sb In Sb In Sb In Sb In Sb In Sb In Sb In Sb In Sb In Sb In Sb In Sb In Sb In Sb In Sb In Sb In Sb In Sb In Sb In Sb In Sb In Sb In Sb", "substrate_atoms": 140, "positions_from_the_learned_potential_A": [[-1.77, 7.2, 7.26], [-4.37, 0.31, 7.78], [-11.07, 6.35, 8.55], [-2.12, 1.78, 8.41], [-2.67, 3.92, 8.85], [-2.78, 7.96, 8.52], [-3.37, 6.03, 8.96], [-5.47, 1.69, 9.24], [-1.29, 7.63, 9.84], [-0.81, 4.48, 9.87], [-3.74, 0.38, 10.35], [-4.01, 3.42, 10.53], [-2.74, 6.13, 11.18], [-0.7, 2.17, 11.37], [-5.58, 7.93, 11.67], [-0.03, 3.96, 11.61], [-4.9, 5.74, 11.89], [-2.9, 1.91, 11.91], [-1.6, 4.43, 12.54], [-1.89, 7.4, 12.91], [-4.62, 3.42, 13.21], [-4.33, 0.4, 13.49], [-0.13, 6.02, 14.16], [-2.13, 1.79, 14.2], [-2.78, 3.98, 14.51], [-2.76, 0.0, 14.51], [-3.44, 6.17, 14.82], [-5.44, 1.94, 14.86], [-1.24, 7.56, 15.53], [-0.95, 4.55, 15.81], [-3.68, 0.57, 16.11], [-3.97, 3.58, 16.4], [-2.7, 5.93, 17.07], [-0.65, 2.19, 17.11], [-5.52, 0.0, 17.42], [-0.02, 3.98, 17.42], [-4.91, 5.78, 17.73], [-2.86, 2.04, 17.76], [-1.6, 4.39, 18.43], [-1.89, 7.4, 18.72], [-4.62, 3.42, 19.02], [-4.33, 0.4, 19.31], [-0.13, 6.02, 19.97], [-2.13, 1.79, 20.01], [-2.78, 3.98, 20.32], [-2.76, 0.0, 20.32], [-3.44, 6.17, 20.63], [-5.44, 1.94, 20.67], [-1.24, 7.56, 21.34], [-0.95, 4.55, 21.62], [-3.66, 0.58, 21.93], [-3.96, 3.57, 22.25], [-2.66, 5.99, 22.89], [-0.62, 2.23, 22.97], [-5.54, 7.96, 23.12], [-0.03, 4.03, 23.24], [-4.86, 5.79, 23.5], [-2.84, 2.0, 23.56], [-1.56, 4.48, 24.33], [-1.8, 7.52, 24.51], [-4.63, 3.44, 24.88], [-4.3, 0.34, 25.0], [-0.11, 6.18, 25.66], [-2.15, 1.85, 25.76], [-2.86, 3.99, 26.16], [-2.78, 0.03, 26.13], [-3.3, 6.2, 26.31], [-5.54, 1.72, 26.28], [-1.18, 7.69, 27.14], [-3.79, 0.74, 27.56], [-7.29, 7.2, 7.26], [-9.89, 0.31, 7.78], [-5.55, 6.35, 8.55], [-7.64, 1.78, 8.41], [-8.19, 3.92, 8.85], [-8.29, 7.96, 8.52], [-8.89, 6.03, 8.96], [-10.99, 1.69, 9.24], [-6.8, 7.63, 9.84], [-6.33, 4.48, 9.87], [-9.26, 0.38, 10.35], [-9.52, 3.42, 10.53], [-8.26, 6.13, 11.18], [-6.22, 2.17, 11.37], [-0.06, 7.93, 11.67], [-5.55, 3.96, 11.61], [-10.42, 5.74, 11.89], [-8.42, 1.91, 11.91], [-7.12, 4.43, 12.54], [-7.41, 7.4, 12.91], [-10.14, 3.42, 13.21], [-9.85, 0.4, 13.49], [-5.65, 6.02, 14.16], [-7.65, 1.79, 14.2], [-8.3, 3.98, 14.51], [-8.28, 0.0, 14.51], [-8.95, 6.17, 14.82], [-10.96, 1.94, 14.86], [-6.75, 7.56, 15.53], [-6.46, 4.55, 15.81], [-9.2, 0.57, 16.11], [-9.49, 3.58, 16.4], [-8.22, 5.93, 17.07], [-6.17, 2.19, 17.11], [0.0, 0.0, 17.42], [-5.54, 3.98, 17.42], [-10.43, 5.78, 17.73], [-8.38, 2.04, 17.76], [-7.12, 4.39, 18.43], [-7.41, 7.4, 18.72], [-10.14, 3.42, 19.02], [-9.85, 0.4, 19.31], [-5.65, 6.02, 19.97], [-7.65, 1.79, 20.01], [-8.3, 3.98, 20.32], [-8.28, 0.0, 20.32], [-8.95, 6.17, 20.63], [-10.96, 1.94, 20.67], [-6.75, 7.56, 21.34], [-6.46, 4.55, 21.62], [-9.2, 0.6, 21.91], [-9.46, 3.64, 22.3], [-8.22, 5.91, 22.85], [-6.17, 2.21, 22.96], [-11.01, 0.02, 23.14], [-5.53, 4.0, 23.22], [-10.43, 5.82, 23.51], [-8.39, 2.01, 23.54], [-7.05, 4.48, 24.32], [-7.37, 7.43, 24.41], [-10.18, 3.52, 24.95], [-9.82, 0.35, 25.0], [-5.51, 6.16, 25.68], [-7.72, 1.85, 25.74], [-8.3, 4.02, 26.09], [-8.24, 7.9, 26.03], [-8.94, 6.19, 26.39], [-10.98, 1.72, 26.3], [-6.68, 7.69, 26.95], [-9.19, 0.71, 27.58], [-7.96, 1.42, 49.51], [-5.3, 1.22, 50.34], [-8.28, 4.96, 47.8], [-9.17, 7.63, 47.69], [-8.22, 1.03, 45.4], [-5.43, 1.04, 45.4], [-8.25, 5.01, 43.06], [-9.15, 7.68, 43.06], [-8.22, 1.03, 40.73], [-5.43, 1.04, 40.73], [-8.25, 5.01, 38.39], [-9.15, 7.68, 38.39], [-8.22, 1.03, 36.06], [-5.43, 1.04, 36.06], [-8.25, 5.01, 33.72], [-9.15, 7.68, 33.72], [-8.1, 1.12, 31.49], [-5.33, 0.84, 31.41], [-8.07, 5.22, 29.43], [-9.33, 7.73, 29.33], [-0.62, 4.08, 49.51], [-9.0, 3.87, 50.34], [-0.94, 7.61, 47.8], [-1.78, 2.32, 47.69], [-0.88, 3.68, 45.4], [-9.12, 3.69, 45.4], [-0.91, 7.67, 43.06], [-1.76, 2.36, 43.06], [-0.88, 3.68, 40.73], [-9.12, 3.69, 40.73], [-0.91, 7.67, 38.39], [-1.76, 2.36, 38.39], [-0.88, 3.68, 36.06], [-9.12, 3.69, 36.06], [-0.91, 7.67, 33.72], [-1.76, 2.36, 33.72], [-0.89, 3.83, 31.52], [-9.14, 3.7, 31.46], [-1.05, 0.09, 29.27], [-1.37, 2.93, 28.96], [-4.31, 6.73, 49.51], [-1.66, 6.53, 50.34], [-4.58, 2.3, 47.8], [-5.47, 4.98, 47.69], [-4.58, 6.34, 45.4], [-1.78, 6.35, 45.4], [-4.55, 2.35, 43.06], [-5.45, 5.02, 43.06], [-4.58, 6.34, 40.73], [-1.78, 6.35, 40.73], [-4.55, 2.35, 38.39], [-5.45, 5.02, 38.39], [-4.58, 6.34, 36.06], [-1.78, 6.35, 36.06], [-4.55, 2.35, 33.72], [-5.45, 5.02, 33.72], [-4.75, 6.03, 31.17], [-1.96, 6.42, 31.38], [-4.03, 2.08, 29.29], [-5.49, 4.55, 28.54]], "relaxed_positions_A": [[-1.77, 7.2, 7.26], [-4.37, 0.31, 7.78], [-11.07, 6.35, 8.55], [-2.12, 1.78, 8.41], [-2.67, 3.92, 8.85], [-2.78, 7.96, 8.52], [-3.37, 6.03, 8.96], [-5.47, 1.69, 9.24], [-1.29, 7.63, 9.84], [-0.81, 4.48, 9.87], [-3.74, 0.38, 10.35], [-4.01, 3.42, 10.53], [-2.74, 6.13, 11.18], [-0.7, 2.17, 11.37], [-5.58, 7.93, 11.67], [-0.03, 3.96, 11.61], [-4.9, 5.74, 11.89], [-2.9, 1.91, 11.91], [-1.6, 4.43, 12.54], [-1.89, 7.4, 12.91], [-4.62, 3.42, 13.21], [-4.33, 0.4, 13.49], [-0.13, 6.02, 14.16], [-2.13, 1.79, 14.2], [-2.78, 3.98, 14.51], [-2.76, 0.0, 14.51], [-3.44, 6.17, 14.82], [-5.44, 1.94, 14.86], [-1.24, 7.56, 15.53], [-0.95, 4.55, 15.81], [-3.68, 0.57, 16.11], [-3.97, 3.58, 16.4], [-2.7, 5.93, 17.07], [-0.65, 2.19, 17.11], [-5.52, 0.0, 17.42], [-0.02, 3.98, 17.42], [-4.91, 5.78, 17.73], [-2.86, 2.04, 17.76], [-1.6, 4.39, 18.43], [-1.89, 7.4, 18.72], [-4.62, 3.42, 19.02], [-4.33, 0.4, 19.31], [-0.13, 6.02, 19.97], [-2.13, 1.79, 20.01], [-2.78, 3.98, 20.32], [-2.76, 0.0, 20.32], [-3.44, 6.17, 20.63], [-5.44, 1.94, 20.67], [-1.24, 7.56, 21.34], [-0.95, 4.55, 21.62], [-3.67, 0.6, 21.9], [-3.95, 3.56, 22.22], [-2.63, 5.96, 22.92], [-0.66, 2.22, 22.89], [-5.52, 7.95, 23.14], [-0.03, 3.99, 23.25], [-4.84, 5.78, 23.5], [-2.84, 2.01, 23.61], [-1.56, 4.43, 24.35], [-1.81, 7.49, 24.52], [-4.6, 3.43, 24.87], [-4.28, 0.36, 25.0], [-0.1, 6.24, 25.68], [-2.08, 1.83, 25.78], [-2.85, 3.96, 26.24], [-2.76, 0.03, 26.18], [-3.29, 6.19, 26.35], [-5.55, 1.72, 26.28], [-1.19, 7.69, 27.18], [-3.81, 0.75, 27.55], [-7.29, 7.2, 7.26], [-9.89, 0.31, 7.78], [-5.55, 6.35, 8.55], [-7.64, 1.78, 8.41], [-8.19, 3.92, 8.85], [-8.29, 7.96, 8.52], [-8.89, 6.03, 8.96], [-10.99, 1.69, 9.24], [-6.8, 7.63, 9.84], [-6.33, 4.48, 9.87], [-9.26, 0.38, 10.35], [-9.52, 3.42, 10.53], [-8.26, 6.13, 11.18], [-6.22, 2.17, 11.37], [-0.06, 7.93, 11.67], [-5.55, 3.96, 11.61], [-10.42, 5.74, 11.89], [-8.42, 1.91, 11.91], [-7.12, 4.43, 12.54], [-7.41, 7.4, 12.91], [-10.14, 3.42, 13.21], [-9.85, 0.4, 13.49], [-5.65, 6.02, 14.16], [-7.65, 1.79, 14.2], [-8.3, 3.98, 14.51], [-8.28, 0.0, 14.51], [-8.95, 6.17, 14.82], [-10.96, 1.94, 14.86], [-6.75, 7.56, 15.53], [-6.46, 4.55, 15.81], [-9.2, 0.57, 16.11], [-9.49, 3.58, 16.4], [-8.22, 5.93, 17.07], [-6.17, 2.19, 17.11], [0.0, 0.0, 17.42], [-5.54, 3.98, 17.42], [-10.43, 5.78, 17.73], [-8.38, 2.04, 17.76], [-7.12, 4.39, 18.43], [-7.41, 7.4, 18.72], [-10.14, 3.42, 19.02], [-9.85, 0.4, 19.31], [-5.65, 6.02, 19.97], [-7.65, 1.79, 20.01], [-8.3, 3.98, 20.32], [-8.28, 0.0, 20.32], [-8.95, 6.17, 20.63], [-10.96, 1.94, 20.67], [-6.75, 7.56, 21.34], [-6.46, 4.55, 21.62], [-9.22, 0.59, 21.89], [-9.46, 3.61, 22.27], [-8.23, 5.92, 22.88], [-6.15, 2.21, 22.95], [-11.04, 0.04, 23.18], [-5.5, 4.0, 23.22], [-10.45, 5.81, 23.5], [-8.38, 1.96, 23.55], [-7.02, 4.5, 24.29], [-7.39, 7.51, 24.34], [-10.17, 3.41, 24.86], [-9.85, 0.38, 25.04], [-5.48, 6.11, 25.72], [-7.74, 1.83, 25.77], [-8.32, 4.0, 26.0], [-8.23, 7.89, 26.02], [-8.89, 6.15, 26.18], [-10.92, 1.73, 26.46], [-6.64, 7.67, 26.9], [-9.17, 0.47, 27.64], [-8.07, 1.25, 49.53], [-5.42, 1.05, 50.35], [-8.39, 4.78, 47.81], [-9.28, 7.46, 47.71], [-8.34, 0.85, 45.41], [-5.54, 0.86, 45.41], [-8.36, 4.84, 43.08], [-9.26, 7.5, 43.08], [-8.34, 0.85, 40.74], [-5.54, 0.86, 40.74], [-8.36, 4.84, 38.41], [-9.26, 7.5, 38.41], [-8.34, 0.85, 36.07], [-5.54, 0.86, 36.07], [-8.36, 4.84, 33.74], [-9.26, 7.5, 33.74], [-8.28, 0.91, 31.43], [-5.48, 0.64, 31.43], [-8.94, 4.31, 28.87], [-9.33, 7.29, 29.31], [-0.73, 3.9, 49.53], [-9.11, 3.7, 50.35], [-1.05, 7.44, 47.81], [-1.89, 2.15, 47.71], [-1.0, 3.51, 45.41], [-9.24, 3.52, 45.41], [-1.02, 7.49, 43.08], [-1.87, 2.19, 43.08], [-1.0, 3.51, 40.74], [-9.24, 3.52, 40.74], [-1.02, 7.49, 38.41], [-1.87, 2.19, 38.41], [-1.0, 3.51, 36.07], [-9.24, 3.52, 36.07], [-1.02, 7.49, 33.74], [-1.87, 2.19, 33.74], [-0.94, 3.72, 31.61], [-9.22, 3.54, 31.52], [-0.96, -0.02, 29.39], [-1.55, 2.74, 29.1], [-4.43, 6.56, 49.53], [-1.77, 6.36, 50.35], [-4.7, 2.13, 47.81], [-5.59, 4.8, 47.71], [-4.69, 6.16, 45.41], [-1.9, 6.17, 45.41], [-4.67, 2.18, 43.08], [-5.57, 4.85, 43.08], [-4.69, 6.16, 40.74], [-1.9, 6.17, 40.74], [-4.67, 2.18, 38.41], [-5.57, 4.85, 38.41], [-4.69, 6.16, 36.07], [-1.9, 6.17, 36.07], [-4.67, 2.18, 33.74], [-5.57, 4.85, 33.74], [-4.92, 5.81, 31.08], [-2.11, 6.27, 31.4], [-4.24, 2.08, 29.37], [-5.82, 4.39, 28.63]], "largest_force_eV_per_A": 0.038}, "notes_on_the_results": {"warnings": ["Ca₃WO₆'s bare levels, and so the dipole, are those of its partly filled plane, and may be far from a real surface's. So may the line-up, where the crystals hardly bond.", "r²SCAN inverts InSb's bands, at least with spin–orbit coupling, so its shifts are those of its p and s levels at Γ, which were told apart once beforehand. Its edges are less sure for that."]}, "run_times": ["structure search with the learned potential PET-MAD and D3 (200 atoms): 380 s on 16 vCPUs (AMD EPYC).", "r²SCAN+rVV10 potentials and edges of a bulk crystal in our DFT code, 2 runs (2 to 20 atoms): 5 to 10 s each on 16 vCPUs (AMD EPYC, Intel Xeon).", "HSE06 band edges of a bulk crystal in our DFT code (20 atoms): 14 s on 60 vCPUs (Intel Xeon).", "HSE06 band edges of a bulk crystal in our DFT code (2 atoms): 6 s on 16 vCPUs (AMD EPYC).", "r²SCAN+rVV10 relaxation of a slab in our DFT code, 5 runs (60 to 200 atoms): 97 to 3,593 s each on 16 vCPUs (AMD EPYC, Intel Xeon).", "r²SCAN+rVV10 single point of a slab in our DFT code, 5 runs (60 to 200 atoms): 49 to 1,056 s each on 16 vCPUs (AMD EPYC, Intel Xeon)."]}